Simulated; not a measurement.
{"material": "R3m GeTe(11-20) on P4₂/nmc HgI₂(001)", "family": "junctions of semiconductors and insulators", "design": {"substrate": "HgI2", "film": "GeTe", "fit": 1}, "method": "One abrupt interface between two stoichiometric slabs in vacuum, at 0 K, with the film strained to the substrate. Indices are on the axes of each space group's standard setting. Each crystal was relaxed beforehand in r²SCAN+rVV10 in VASP. The learned potential PET-MAD ranked its faces and endings, and with D3 chose the arrangement, and but for magnetic metals and some other magnets set the film's thinning and inner displacements and each slab's far face, which DFT holds as they are. r²SCAN+rVV10 in our DFT code (PAW, 480 eV, dipole correction) relaxed up to 6 Å on each side of the interface, and the same atoms of each slab alone, for up to three pairs of endings. The values are those of the pair with the highest work of separation less the cost of its two cuts, which is the potential's less what the bare slabs gain in DFT. Band edges are those of the unstrained bulk crystals in HSE06, plus any spin–orbit shift, lined up by the atoms' potentials in each slab's middle, and followed to the interface along any field there. The spin–orbit shifts of GeTe are HSE06's own, on that build. They're how far the whole zone's edges move, against the mean potential, when the coupling is turned on. The spin–orbit shifts of HgI₂ are from r²SCAN in VASP.", "check_against_measurements": {"summary": "The valence offsets were compared with published measurements on 103 pairs, whatever face was measured, and the conduction offsets on 40, many of them derived from measured gaps. They were 0.91 and 0.93 eV off (root mean square). Half of the valence offsets were within 0.38 eV, but 19 missed by over 1 eV, and the worst by 3.9 eV. Sorted afterwards, those with a face that is said to be made neutral by a partly filled plane, or with a warning of a field, did no better than predicting no change, and those with a gap of over 6 eV were about 1.2 eV off. The work and the dipole are unchecked. About a fifth of the library was added after this comparison: most of its magnets, ordered alloys and semimetals, every crystal of over 24 atoms, and those with Pr, Nd or a noble gas.", "properties": {"valence offset": {"bar": "missed, with a mean error in a change of 0.92 eV, against a bar of 0.35 and 1.76 for predicting no change", "least_change_taken_as_resolved": "0.95 eV"}, "conduction offset": {"bar": "missed, with a mean error in a change of 0.70 eV, against a bar of 0.35 and 1.42 for predicting no change", "least_change_taken_as_resolved": "0.95 eV"}}}, "known_limit": "Our DFT code often warns that a k-mesh, which is shifted off Γ, lacks the crystal's symmetry. For 107 bulk crystals with that warning, the HSE06 gaps were within 0.1 eV of VASP's. Its effect on the slabs is untested.", "warnings": ["Nothing tests how far the two crystals would react in time, or whether this interface could be grown. Other faces, endings or oxygen contents can give very different values."], "caution": "Some of these results are doubtful; see the notes after them.", "substrate": {"formula": "HgI2", "space_group": "P4_2/nmc", "lattice_lengths_A": [4.403, 4.403, 12.571], "face": "(001)", "cells_in_the_ending": 1, "outer_planes_before_relaxing": "I, Hg at 1.8 Å", "on_the_relaxed_bare_face": "each element's outermost atom lies at a depth of 0.0 Å for I and 1.8 Å for Hg", "hse06_gap_eV": 1.77, "r2scan_rvv10_gap_without_spin_orbit_coupling_eV": 1.47, "spin_orbit_coupling_included": true, "bare_ionisation_energy_eV": 6.25, "bare_electron_affinity_eV": 4.48}, "film": {"formula": "GeTe", "space_group": "R3m", "lattice_lengths_A": [4.177, 4.177, 10.751], "face": "(11-20)", "cells_in_the_ending": 1, "outer_planes_before_relaxing": "GeTe, GeTe at 2.1 Å", "on_the_relaxed_bare_face": "each element's outermost atom lies at a depth of 0.0 Å for Te and 0.3 Å for Ge", "note": "The lattice lengths are the unstrained crystal's, and the bare levels the strained film's.", "hse06_gap_eV": 0.6, "r2scan_rvv10_gap_without_spin_orbit_coupling_eV": 0.55, "spin_orbit_coupling_included": true, "bare_ionisation_energy_eV": 4.63, "bare_electron_affinity_eV": 4.03}, "fit": "3 cells of GeTe(11-20) on 4 of HgI₂(001), with [1-10-1] along [100], in 77.5 Å² and 114 atoms; the film is strained by +3.0% and −3.3% in the plane and −0.5% along its normal", "values": {"valence_offset_eV": 1.62, "conduction_offset_eV": 0.46, "work_of_separation_J_per_m2": 0.29, "shortest_distance_across_A": 3.56, "interface_dipole_eV": 0.0, "alignment": "staggered (type II), with the lower conduction edge in HgI₂ and the higher valence edge in GeTe"}, "standard_errors": {"valence_offset_eV": 0.2, "conduction_offset_eV": 0.2, "interface_dipole_eV": 0.2}, "definitions": {"valence_offset_eV": "The film's valence edge less the substrate's.", "conduction_offset_eV": "The film's conduction edge less the substrate's.", "work_of_separation_J_per_m2": "The energy to part the interface into two relaxed slabs, with the film still strained.", "shortest_distance_across_A": "The shortest distance between an atom of the substrate and one of the film.", "interface_dipole_eV": "How far joining raises the film's levels against the substrate's, from where a common vacuum level puts them.", "standard_errors": "Rough allowances for tied endings, a field in a slab, charge in r²SCAN's bands or a semimetal's gap on the k-mesh. They aren't statistical, and leave out the method's own error."}, "search": ["the learned potential PET-MAD, with D3's dispersion, relaxed 32 placings, and has a work of separation of 0.29 J/m² for this one", "HgI₂ ends, before relaxing and in one cell of its face, in I, Hg at 1.8 Å", "GeTe ends, before relaxing and in one cell of its face, in GeTe, GeTe at 2.1 Å"], "other_endings": [], "bonding": "shortest distance across 3.56 Å (Ge–I, the film's atom first); contacts within 1.17 times their covalent radii and 0.7 Å of both atoms' shortest: none", "structure": {"cell_A": [[4.403, 0.0, 0.0], [0.0, 17.61, 0.0], [0.0, 0.0, 60.48]], "symbols": "I Hg I I Hg I I Hg I I Hg I I Hg I I Hg I I Hg I I Hg I I Hg I I Hg I I Hg I I Hg I I Hg I I Hg I I Hg I I Hg I Ge Te Ge Te Ge Te Ge Te Ge Te Ge Te Ge Te Ge Te Ge Te Ge Te Ge Te Ge Te Ge Te Ge Te Ge Te Ge Te Ge Te Ge Te Ge Te Ge Te Ge Te Ge Te Ge Te Ge Te Ge Te Ge Te Ge Te Ge Te Ge Te Ge Te Ge Te Ge Te Ge Te", "substrate_atoms": 48, "positions_from_the_learned_potential_A": [[2.22, 17.61, 7.33], [0.01, 17.6, 9.1], [0.01, 2.2, 10.87], [2.2, 0.0, 13.52], [2.2, 2.2, 15.29], [0.0, 2.2, 17.06], [2.2, 0.0, 19.8], [0.0, 0.0, 21.57], [0.0, 2.2, 23.34], [2.18, 17.59, 25.81], [2.25, 2.13, 27.59], [0.03, 2.15, 29.35], [2.22, 4.4, 7.33], [0.01, 4.4, 9.1], [0.01, 6.6, 10.87], [2.2, 4.4, 13.52], [2.2, 6.6, 15.29], [0.0, 6.6, 17.06], [2.2, 4.4, 19.8], [0.0, 4.4, 21.57], [0.0, 6.6, 23.34], [2.18, 4.45, 25.97], [2.23, 6.49, 27.87], [0.01, 6.46, 29.71], [2.22, 8.8, 7.33], [0.01, 8.8, 9.1], [0.01, 11.0, 10.87], [2.2, 8.81, 13.52], [2.2, 11.01, 15.29], [0.0, 11.01, 17.06], [2.2, 8.81, 19.8], [0.0, 8.81, 21.57], [0.0, 11.01, 23.34], [2.16, 8.82, 26.28], [2.23, 11.08, 27.97], [0.01, 11.18, 29.8], [2.22, 13.21, 7.33], [0.01, 13.2, 9.1], [0.01, 15.41, 10.87], [2.2, 13.21, 13.52], [2.2, 15.41, 15.29], [0.0, 15.41, 17.06], [2.2, 13.21, 19.8], [0.0, 13.21, 21.57], [0.0, 15.41, 23.34], [2.18, 13.14, 26.05], [2.28, 15.47, 27.63], [0.06, 15.54, 29.39], [2.33, 17.31, 52.81], [2.31, 2.91, 53.15], [0.26, 2.78, 51.28], [0.07, 17.54, 51.03], [2.56, 17.33, 48.84], [2.32, 2.84, 48.96], [0.46, 2.77, 46.89], [0.13, 17.48, 46.89], [2.67, 17.45, 44.81], [2.33, 2.8, 44.81], [0.46, 2.77, 42.74], [0.13, 17.48, 42.74], [2.67, 17.45, 40.66], [2.33, 2.8, 40.66], [0.46, 2.77, 38.58], [0.13, 17.48, 38.58], [2.61, 0.0, 36.58], [2.33, 2.75, 36.55], [0.25, 2.85, 34.25], [0.07, 17.41, 34.35], [2.34, 0.08, 32.54], [2.32, 2.77, 32.42], [2.33, 11.44, 52.81], [2.31, 14.65, 53.15], [0.26, 14.52, 51.28], [0.07, 11.67, 51.03], [2.56, 11.46, 48.84], [2.32, 14.58, 48.96], [0.46, 14.51, 46.89], [0.13, 11.61, 46.89], [2.67, 11.58, 44.81], [2.33, 14.54, 44.81], [0.46, 14.51, 42.74], [0.13, 11.61, 42.74], [2.67, 11.58, 40.66], [2.33, 14.54, 40.66], [0.46, 14.51, 38.58], [0.13, 11.61, 38.58], [2.59, 11.73, 36.6], [2.32, 14.48, 36.54], [0.26, 14.57, 34.23], [0.09, 11.54, 34.44], [2.36, 11.81, 32.61], [2.33, 14.47, 32.39], [2.33, 5.57, 52.81], [2.31, 8.78, 53.15], [0.26, 8.65, 51.28], [0.07, 5.8, 51.03], [2.56, 5.59, 48.84], [2.32, 8.71, 48.96], [0.46, 8.64, 46.89], [0.13, 5.74, 46.89], [2.67, 5.71, 44.81], [2.33, 8.67, 44.81], [0.46, 8.64, 42.74], [0.13, 5.74, 42.74], [2.67, 5.71, 40.66], [2.33, 8.67, 40.66], [0.46, 8.64, 38.58], [0.13, 5.74, 38.58], [2.6, 5.87, 36.59], [2.32, 8.62, 36.55], [0.26, 8.72, 34.24], [0.08, 5.68, 34.39], [2.36, 5.97, 32.57], [2.32, 8.63, 32.39]], "relaxed_positions_A": [[2.22, 17.61, 7.33], [0.01, 17.6, 9.1], [0.01, 2.2, 10.87], [2.2, 0.0, 13.52], [2.2, 2.2, 15.29], [0.0, 2.2, 17.06], [2.2, 0.0, 19.8], [0.0, 0.0, 21.57], [0.0, 2.2, 23.34], [2.17, 17.59, 25.82], [2.29, 2.13, 27.62], [0.06, 2.13, 29.37], [2.22, 4.4, 7.33], [0.01, 4.4, 9.1], [0.01, 6.6, 10.87], [2.2, 4.4, 13.52], [2.2, 6.6, 15.29], [0.0, 6.6, 17.06], [2.2, 4.4, 19.8], [0.0, 4.4, 21.57], [0.0, 6.6, 23.34], [2.18, 4.46, 26.0], [2.24, 6.5, 27.93], [0.02, 6.43, 29.73], [2.22, 8.8, 7.33], [0.01, 8.8, 9.1], [0.01, 11.0, 10.87], [2.2, 8.81, 13.52], [2.2, 11.01, 15.29], [0.0, 11.01, 17.06], [2.2, 8.81, 19.8], [0.0, 8.81, 21.57], [0.0, 11.01, 23.34], [2.17, 8.83, 26.32], [2.24, 11.09, 28.03], [0.02, 11.15, 29.83], [2.22, 13.21, 7.33], [0.01, 13.2, 9.1], [0.01, 15.41, 10.87], [2.2, 13.21, 13.52], [2.2, 15.41, 15.29], [0.0, 15.41, 17.06], [2.2, 13.21, 19.8], [0.0, 13.21, 21.57], [0.0, 15.41, 23.34], [2.18, 13.14, 26.1], [2.3, 15.49, 27.68], [0.07, 15.51, 29.43], [2.36, 17.26, 52.8], [2.35, 2.85, 53.13], [0.29, 2.72, 51.26], [0.1, 17.48, 51.02], [2.59, 17.27, 48.82], [2.35, 2.79, 48.94], [0.5, 2.72, 46.87], [0.17, 17.42, 46.87], [2.7, 17.39, 44.8], [2.37, 2.75, 44.8], [0.5, 2.72, 42.72], [0.17, 17.42, 42.72], [2.7, 17.39, 40.64], [2.37, 2.75, 40.64], [0.5, 2.72, 38.57], [0.17, 17.42, 38.57], [2.62, -0.03, 36.6], [2.32, 2.74, 36.49], [0.28, 2.85, 34.28], [0.06, 17.44, 34.34], [2.31, 0.12, 32.56], [2.31, 2.79, 32.42], [2.36, 11.39, 52.8], [2.35, 14.59, 53.13], [0.29, 14.46, 51.26], [0.1, 11.61, 51.02], [2.59, 11.4, 48.82], [2.35, 14.53, 48.94], [0.5, 14.46, 46.87], [0.17, 11.55, 46.87], [2.7, 11.52, 44.8], [2.37, 14.49, 44.8], [0.5, 14.46, 42.72], [0.17, 11.55, 42.72], [2.7, 11.52, 40.64], [2.37, 14.49, 40.64], [0.5, 14.46, 38.57], [0.17, 11.55, 38.57], [2.61, 11.71, 36.61], [2.32, 14.48, 36.49], [0.28, 14.57, 34.26], [0.07, 11.57, 34.4], [2.33, 11.82, 32.63], [2.32, 14.48, 32.4], [2.36, 5.52, 52.8], [2.35, 8.72, 53.13], [0.29, 8.59, 51.26], [0.1, 5.74, 51.02], [2.59, 5.53, 48.82], [2.35, 8.66, 48.94], [0.5, 8.59, 46.87], [0.17, 5.68, 46.87], [2.7, 5.65, 44.8], [2.37, 8.62, 44.8], [0.5, 8.59, 42.72], [0.17, 5.68, 42.72], [2.7, 5.65, 40.64], [2.37, 8.62, 40.64], [0.5, 8.59, 38.57], [0.17, 5.68, 38.57], [2.61, 5.85, 36.61], [2.32, 8.62, 36.49], [0.28, 8.71, 34.24], [0.07, 5.71, 34.38], [2.32, 5.99, 32.61], [2.3, 8.65, 32.38]], "largest_force_eV_per_A": 0.011}, "notes_on_the_results": {"warnings": ["In r²SCAN's narrower gaps the two crystals' bands overlap, so charge that passes between them may make the offsets too small.", "The comparison with measurements had no search of the whole zone, and took every spin–orbit shift from r²SCAN, so it doesn't test how the edges of GeTe are found here."]}, "run_times": ["structure search with the learned potential PET-MAD and D3 (114 atoms): 165 s on 16 vCPUs (Intel Xeon).", "r²SCAN+rVV10 potentials and edges of a bulk crystal in our DFT code, 2 runs (2 to 6 atoms): 5 to 11 s each on 16 vCPUs (AMD EPYC).", "HSE06 band edges of a bulk crystal in our DFT code, 2 runs (2 to 6 atoms): 11 to 13 s each on 16 vCPUs (AMD EPYC).", "r²SCAN+rVV10 relaxation of a slab in our DFT code, 3 runs (48 to 114 atoms): 97 to 810 s each on 16 vCPUs (Intel Xeon).", "r²SCAN+rVV10 single point of a slab in our DFT code, 3 runs (48 to 114 atoms): 74 to 349 s each on 16 vCPUs (Intel Xeon).", "HSE06 band edges of HgI₂, at listed points and over the zone, in our DFT code (6 atoms): 14 s on 16 vCPUs (AMD EPYC).", "HSE06 band edges of GeTe, at listed points and over the zone, in our DFT code (2 atoms): 11 s on 16 vCPUs (AMD EPYC).", "HSE06 band edges of GeTe over the zone, without and with spin–orbit coupling, each started from r²SCAN, in our DFT code (2 atoms): 110 s on 16 vCPUs (Intel Xeon)."]}